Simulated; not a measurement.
{"formula": "Mg2Ir3Sn", "space_group": "R-3m", "property": "Bader charges", "method": {"name": "r²SCAN, with Bader's analysis of the density", "program": "our DFT code", "known_error": "In our tests on over 100 crystals, our DFT code's and VASP's mean charges of an element differed by 0.01 e in the median, and by about 0.3 e at most, in perchlorates, where our DFT code's match a calculation with all the electrons."}, "notes": ["A Bader charge is not an oxidation state: in a salt it's usually smaller, and in an alloy it also counts how the atoms share the space.", "Our own script averages the atoms' charges, and gives any maximum of the density on a bond between two like atoms of a non-metal or metalloid to those atoms.", "Electrons between the atoms, as in an electride, count as an atom's unless the density has a maximum there.", "The values leave out spin–orbit coupling."], "caution": "The crystal's structure or ground state is in some doubt; see the notes after the results.", "values": {"mean_charges_e": {"Mg": 1.64, "Ir": -1.27, "Sn": 0.53}, "mean_basin_volumes_Å3": {"Mg": 6.2, "Ir": 25.0, "Sn": 17.8}}, "structure": {"cell": {"a": 5.406, "c": 12.481}, "sites": [["Mg", "6c", 0, 0, 0.3799], ["Ir", "9d", 0.5, 0, 0.5], ["Sn", "3a", 0, 0, 0]], "relaxed_in": "r²SCAN", "starting_structure": "a guess, made by putting other elements into a known structure and scaling its cell"}, "ground_state": {"method": "r²SCAN", "program": "our DFT code", "energy_above_hull_meV_per_atom": 235, "magnetic_order": "ferromagnetic"}, "notes_on_the_results": {"notes": ["The remaining notes are on the crystal's structure and ground state.", "The crystal lies 235 meV per atom above another structure of this formula, one built by analogy with a form of Mg₂Rh₃Sn, in space group P-3m1.", "DFT often gives a metal weak moments that the real one lacks, so this one's may not be real."]}, "run_times": {"this_property": ["Our DFT code, r²SCAN single point with Bader charges (6 atoms, 1,024 k-points, spin-polarised): 39 s on 4 vCPUs (AMD EPYC)."]}}